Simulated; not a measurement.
{"property": "nucleation of a metal on a surface: a small cluster, flat against heaped", "metal": "Sn", "atoms": 3, "substrate": "Si(111), with one CH₃ on each top Si atom", "series": ["Sn clusters on Si(111), with one CH₃ on each top Si atom, by the number of atoms", "Clusters of 3 atoms on Si(111), with one CH₃ on each top Si atom, by the metal", "Clusters of 3 Sn atoms, by the substrate"], "slab": "The slab was cut from the bulk crystal, with 3 bilayers and an H-capped back. The lowest bilayer and its H are held. Its cell has 99 atoms. A cluster on top may be only metastable, and bindings can't be compared between metals here.", "method": "Plane-wave PAW DFT, with a dipole correction, a 2×2 k-mesh and 0.03 eV of Gaussian smearing, from which the energies are extrapolated to none. r²SCAN+rVV10 (cutoff 510 eV) chose the structures. PBEsol (510 eV) and rev-vdW-DF2 (510 eV) relaxed those again wherever they give a value, with no wider search. All are on r²SCAN+rVV10's lattice. In the DFT code each final energy had a search for lower electronic states with collinear spins, which doesn't try every magnetic order. There is no spin–orbit, zero-point or thermal term, and no vibrations were calculated. The free atom is in each method's lowest state, which needn't be the real atom's.", "search": "The learned potentials PET-MAD-S v1.6.0 and PET-OMat-S v1.0.0 (with D3) and a third one relaxed 370 random, grown and altered starts, and any that split or came within 4.3 Å of its periodic image was dropped. r²SCAN+rVV10 at 450 eV on a 1×1 k-mesh shifted off Γ began to relax 17 of their low structures, and went on with 8, of which 4 had the full settings. A potential also chose some of the relaxations' steps, but every structure here ends on DFT's own forces (at most 0.06 eV/Å, or 0.08 in the other relaxed methods).", "definitions": "A cluster is heaped if an atom sits on top of others, or stands over 1.2 Å above one and clearly further from the slab, so an upright one counts. Any other is called flat, and can be tilted, puckered or even three-dimensional. Either may be a saddle. One under which a bond of the slab has parted counts apart, as reacted. Reactions, alloying and defects weren't searched for. But for their difference, the energies are of the lower of flat and heaped, and a positive binding is a gain.", "known_errors": "This method missed our own marks against measurements. In r²SCAN+rVV10, dimers' binding on metals had a median error of 47% (0.09 eV; always guessing the measured median gives 34%), too strong in 6 of 14, with the right sign in 10 of 11 changes over 0.1 eV. Lone atoms' binding, nearly all on metals, had a median error of 26% (0.53 eV; always guessing the measured median gives 15%), too strong in 21 of 26, with the right sign in 48 of 62 changes over 0.1 eV. Whether the flat cluster of six is the lower gave the observed wetting in 50 of 59 pairs, and wrongly said 'wets' in 9 and 'does not wet' in 0, while guessing that metals alone are wetted gets 50. No nitride, silica or passivated face was among these. A search of twice the effort from another seed, on 25 random pairs of this sort, ended over 0.1 eV lower for 8 of 129 structures and as much higher for 1 (by at most 1.2 eV, or 11% of that one's binding against free atoms). It found 6 forms that the first hadn't, and missed 3. With a denser mesh (and a metal one layer thicker) or a wider sheet, the binding per atom of 12 clusters of four against free atoms moved by at most 0.09 eV (2%). Heaped less flat moved by at most 0.11 eV (10% of its mean size), but for one case whose new search missed the lowest heap, by 2.0 eV.", "doubts": ["Some of these results are doubtful; see the notes after them."], "energies_eV": {"heaped less flat, for the whole cluster (positive if flat is lower)": {"r²SCAN+rVV10": 0.02, "PBEsol": -0.01, "rev-vdW-DF2": 0.01}, "binding per atom, against lone adatoms": {"r²SCAN+rVV10": 1.58, "PBEsol": 1.73, "rev-vdW-DF2": 1.62}, "binding of the last atom, against a lone adatom": {"r²SCAN+rVV10": 2.7, "PBEsol": 2.93, "rev-vdW-DF2": 2.68}, "binding per atom, against free atoms": {"r²SCAN+rVV10": 2.0, "PBEsol": 2.09, "rev-vdW-DF2": 2.0}}, "agreement_on_the_sign": {"heaped less flat, for the whole cluster (positive if flat is lower)": "too close to tell, as a value is within 0.05 eV of zero", "binding per atom, against lone adatoms": "all 3 methods agree"}, "structures_in_r²SCAN+rVV10": {"surface_cell_ang": [[11.53, 0.0], [-5.77, 9.99]], "flat": {"shape": "planar", "raised_atoms": 0, "distances_between_neighbours_ang": [2.83, 2.83, 2.84], "each_atom's_nearest_in_the_slab_ang": ["H 3.33", "H 3.36", "H 3.38"], "heights_over_the_clean_slab's_highest_atom_but_H_ang": [3.65, 3.68, 3.7], "largest_move_of_a_slab_atom_but_H_ang": 0.01, "bader_charge_e": 0.05, "atoms'_Hirshfeld_moments_muB": [0.6, 0.6, 0.7], "moment_of_the_cell_muB": 2.0, "highest_filled_and_lowest_empty_level_on_the_mesh_from_the_vacuum_eV": [-4.13, -4.03], "binding_within_the_cluster_lifted_off_and_frozen_eV": 5.64, "binding_of_that_frozen_cluster_to_the_slab_eV": 0.35, "distance_to_its_periodic_image_ang": 9.0, "atoms_from_its_middle_ang": ["Sn -0.62 1.51 -0.03", "Sn -1.00 -1.29 0.00", "Sn 1.62 -0.22 0.03"], "nearest_slab_atoms_ang": ["H -0.88 0.96 -3.30", "H -0.38 -1.31 -3.31", "H 1.33 0.25 -3.31", "H -2.29 2.02 -3.29", "H -0.59 -3.06 -3.29", "H 2.95 0.95 -3.29"]}, "heaped": {"shape": "planar", "raised_atoms": 1, "distances_between_neighbours_ang": [2.83, 2.83, 2.84], "each_atom's_nearest_in_the_slab_ang": ["H 3.30", "H 4.45", "H 3.24"], "heights_over_the_clean_slab's_highest_atom_but_H_ang": [3.45, 4.73, 3.45], "largest_move_of_a_slab_atom_but_H_ang": 0.01, "bader_charge_e": 0.04, "atoms'_Hirshfeld_moments_muB": [0.6, 0.7, 0.6], "moment_of_the_cell_muB": 2.0, "highest_filled_and_lowest_empty_level_on_the_mesh_from_the_vacuum_eV": [-4.12, -4.01], "binding_within_the_cluster_lifted_off_and_frozen_eV": 5.64, "binding_of_that_frozen_cluster_to_the_slab_eV": 0.33, "distance_to_its_periodic_image_ang": 8.7, "atoms_from_its_middle_ang": ["Sn -1.32 -0.88 -0.42", "Sn 1.20 -0.70 0.85", "Sn 0.12 1.58 -0.43"], "nearest_slab_atoms_ang": ["H 0.88 0.96 -3.51", "H -1.31 0.29 -3.51", "H -1.04 -2.33 -3.50", "H -1.53 2.04 -3.50", "H 0.38 -1.29 -3.49", "H 0.59 3.61 -3.48"]}}, "lone_adatom": {"binding_against_the_free_atom_eV": {"r²SCAN+rVV10": 0.42, "PBEsol": 0.36, "rev-vdW-DF2": 0.38}, "in_r²SCAN+rVV10": {"each_atom's_nearest_in_the_slab_ang": ["H 2.73, H 2.73, H 2.73, C 2.87"], "heights_over_the_clean_slab's_highest_atom_but_H_ang": [2.82], "largest_move_of_a_slab_atom_but_H_ang": 0.07, "bader_charge_e": 0.0, "atoms'_Hirshfeld_moments_muB": [1.8], "moment_of_the_cell_muB": 2.0, "highest_filled_and_lowest_empty_level_on_the_mesh_from_the_vacuum_eV": [-4.21, -3.13]}}, "free_atom's_unpaired_electrons": {"r²SCAN+rVV10": 2.0, "PBEsol": 2.0, "rev-vdW-DF2": 2.0, "HSE06+D3(BJ)": 2.0}, "clean_slab_in_r²SCAN+rVV10": {"band_edges_from_the_vacuum_on_a_3x3_mesh_through_Gamma_eV": [-3.96, -2.72]}, "other_runs": "Those of the lone adatom, the clean slab and the other references are in this pair's record of two atoms, and each smaller cluster's in its own.", "notes_on_the_results": {"doubts": ["The lone adatom is only metastable. A separate search found one that stretches or opens a bond of the surface, and is more strongly bound by 0.45 eV in PBEsol (56% of its binding), 0.31 eV in rev-vdW-DF2 (45% of its binding) and 0.23 eV in r²SCAN+rVV10 (35% of its binding).", "The program questioned the state or energy of the free atom in PBEsol (fractionally_occupied_shell) and the free atom in rev-vdW-DF2 (fractionally_occupied_shell)."]}, "run_times": ["relaxations with a learned potential, and not DFT, 4 runs (102 atoms): 1 to 11 s each on one shared H100.", "search for a cluster's structures on the learned potential PET-MAD-S v1.6.0 (102 atoms): 546 s on 8 vCPUs (AMD EPYC).", "search for a cluster's structures on the learned potential PET-OMat-S v1.0.0 (102 atoms): 1,020 s on 8 vCPUs (AMD EPYC).", "r²SCAN+rVV10 points of a first look at a cluster, in the DFT code, 9 runs (102 atoms): 87 to 298 s each on 8 vCPUs (AMD EPYC 9755, Intel Xeon).", "r²SCAN+rVV10 points of a first look at a cluster (first steps chosen on PET-MAD-S v1.6.0, corrected to them), in the DFT code, 5 runs (102 atoms): 104 to 345 s each on 8 vCPUs (AMD EPYC 9755, Intel Xeon).", "r²SCAN+rVV10 points of a first look at a cluster (first steps chosen on PET-OMat-S v1.0.0, corrected to them), in the DFT code, 3 runs (102 atoms): 94 to 239 s each on 8 vCPUs (AMD EPYC 9755, Intel Xeon).", "r²SCAN+rVV10 points that relax a cluster (first steps chosen on PET-OMat-S v1.0.0, corrected to them), in the DFT code, 3 runs (102 atoms): 93 to 177 s each on 8 vCPUs (AMD EPYC, Intel Xeon).", "r²SCAN+rVV10 points that relax a cluster (first steps chosen on PET-MAD-S v1.6.0, corrected to them), in the DFT code, 2 runs (102 atoms): 228 to 280 s each on 8 vCPUs (AMD EPYC, Intel Xeon).", "r²SCAN+rVV10 points that relax a cluster, in the DFT code, 3 runs (102 atoms): 103 to 287 s each on 8 vCPUs (AMD EPYC, Intel Xeon).", "r²SCAN+rVV10 points that relax a cluster, with the search for lower states (first steps chosen on PET-OMat-S v1.0.0, corrected to them), in the DFT code, 2 runs (102 atoms): 428 to 665 s each on 16 vCPUs (AMD EPYC, Intel Xeon).", "r²SCAN+rVV10 points that relax a cluster, with the search for lower states, in the DFT code, 2 runs (102 atoms): 1,234 to 2,174 s each on 16 vCPUs (AMD EPYC, Intel Xeon).", "PBEsol points that relax a cluster, with the search for lower states (first steps chosen on PET-OMat-S v1.0.0, corrected to them), in the DFT code (102 atoms): 432 s on 16 vCPUs (AMD EPYC).", "rev-vdW-DF2 points that relax a cluster, with the search for lower states (first steps chosen on PET-OMat-S v1.0.0, corrected to them), in the DFT code (102 atoms): 351 s on 16 vCPUs (Intel Xeon).", "r²SCAN+rVV10 single points of a cluster lifted off its slab, with the search for lower states, in the DFT code, 2 runs (3 atoms): 71 to 373 s each on 8 vCPUs (AMD EPYC 9755, Intel Xeon).", "PBEsol points that relax a cluster, with the search for lower states, in the DFT code (102 atoms): 358 s on 16 vCPUs (Intel Xeon).", "rev-vdW-DF2 points that relax a cluster, with the search for lower states, in the DFT code (102 atoms): 356 s on 16 vCPUs (Intel Xeon)."]}